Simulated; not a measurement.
{"property": "segregation of a dopant, solute or vacancy to a planar fault", "host": "HfN", "host_structure": "rock-salt", "fault": "coherent twin boundary through the cations on (1 1 1)", "guest": "Mg on a site of Hf", "series": ["Guests on sites of Hf at the coherent twin boundary through the cations on (1 1 1) in rock-salt HfN"], "definition": "A segregation energy is that of the cell with the guest at a site, less that with it at the reference, 7.9 Å from the fault's middle. A negative one means that the fault binds the guest. The crystal is mirrored across the boundary.", "method": "r²SCAN, with plane waves and PAW, in a fixed periodic cell of 252 sites, in which the faults lie 18 Å apart and the guest 9.6 Å from its images. The learned potential PET-MAD, which knows no charge, relaxed 12 starts, with the guest or its neighbours pushed off each site. r²SCAN relaxed every atom, from each ideal site, keeping each start's symmetry. The plane waves faded out smoothly about a cutoff of 510 eV, with Gaussian smearing of 0.2 eV, and energies are taken to zero width. It was relaxed on 3×3×1 k-points, and its energy is on 8×8×2. The DFT code's search for lower electronic states ran on each final structure, on the coarser mesh, and included magnetic ones. PBEsol and RPBE repeated the main sites as single points on r²SCAN's structures, at 480 and 480 eV. The structures were scaled by 0.995 for PBEsol and 1.011 for RPBE, which brings the pure host to that functional's own volume. There is no spin–orbit coupling, and no vibration or temperature. Neighbours are listed out to 2.76 Å, or to 1.22 times the nearest one's distance if that is more. The guest was also pushed 0.3 Å and relaxed again, at the twin's own site along the normal and both ways in the plane, and at the farthest site along the normal.", "known_errors": "These segregation energies haven't been checked against measurements. Wider or longer cells, or denser k-meshes, moved the energies of ten substitutional solutes in nonmagnetic elemental metals by 0.005 eV (5%) on average, and at most by 0.02. Larger cells weren't tried in compounds. A search with three times the starts and no symmetry changed one of 13 cases drawn at random, none of them an interstitial, by over 0.01 eV. That was Ni in TiN, by 0.06, which can leave its site in several directions. A metal's expansion is an estimate, corrected by the finer mesh's stress and a guessed stiffness, and can differ by 0.05 Å from its relaxed structure's.", "segregation_energy_on_the_site_nearest_the_fault's_middle_eV": {"r2SCAN": 1.191, "PBEsol": 0.921, "RPBE": 0.947}, "agreement": "The methods agree on the sign. They span 0.27, or 26% of their mean size.", "lowest_site_near_the_fault": {"height_ang": -2.65, "segregation_energy_eV": {"r2SCAN": -0.035, "PBEsol": -0.028, "RPBE": -0.025}}, "sites": [{"height_ang": 0.0, "segregation_energy_eV": {"r2SCAN": 1.191, "PBEsol": 0.921, "RPBE": 0.947}, "r2SCAN": {"without_the_guest": {"neighbours_ang": "6 N at 2.313", "bader_charge_e": 1.76}, "neighbours_ang": "6 N at 2.322", "move_off_the_site_ang": 0.0, "bader_charge_e": 1.72, "segregation_on_the_coarser_mesh_eV": 1.167}}, {"height_ang": -2.65, "segregation_energy_eV": {"r2SCAN": -0.035, "PBEsol": -0.028, "RPBE": -0.025}, "r2SCAN": {"without_the_guest": {"neighbours_ang": "3 N at 2.235, 3 N at 2.255", "bader_charge_e": 2.11}, "neighbours_ang": "3 N at 2.201, 3 N at 2.266", "move_off_the_site_ang": 0.02, "bader_charge_e": 1.73, "segregation_on_the_coarser_mesh_eV": 0.002}}, {"height_ang": -5.28, "segregation_energy_eV": {"r2SCAN": -0.022}, "r2SCAN": {"without_the_guest": {"neighbours_ang": "3 N at 2.259, 3 N at 2.279", "bader_charge_e": 2.0}, "neighbours_ang": "3 N at 2.233, 3 N at 2.245", "move_off_the_site_ang": 0.02, "bader_charge_e": 1.73, "segregation_on_the_coarser_mesh_eV": -0.06}}, {"height_ang": -7.87, "role": "the reference", "stands_at_eV": 0.0, "r2SCAN": {"without_the_guest": {"neighbours_ang": "3 N at 2.257, 3 N at 2.265", "bader_charge_e": 2.03}, "neighbours_ang": "6 N at 2.235", "move_off_the_site_ang": 0.01, "bader_charge_e": 1.73}}], "change_in_the_fault's_energy_for_each_percent_of_those_sites_mJ_per_m2": {"about": "It's an estimate for dilute guests spread at random, with no segregation. One part sums the energies on the 3 atomic planes of Hf nearest the fault, and is uncertain by about 1.2, from the reference alone. The other is from the fault's own stress, as each per cent changes the lattice by −0.033%, taken as alike along all axes.", "r2SCAN": 18.2, "its_parts": {"from_the_sites": 20.3, "from_the_lattice": -2.1}}, "relaxation_volume_at_the_reference_from_the_cell's_pressure_r2SCAN_ang3": -2.3, "clean_fault_r2SCAN": {"energy_mJ_per_m2": -98.4, "expansion_along_the_normal_ang": 0.09, "volume_for_each_site_ang3": 11.64}, "perfect_crystal_r2SCAN": {"space_group": "Fm-3m (225)", "unstrained_cell_to_which_the_indices_refer": {"a_ang": 4.526, "b_ang": 4.526, "c_ang": 4.526, "alpha": 90.0, "beta": 90.0, "gamma": 90.0}, "bulk_modulus_at_fixed_shape_and_sites_GPa": 282}, "structures_r2SCAN": {"about": "The atoms are those nearest the guest, in Å from it, with z along the fault's normal.", "cell_ang": [[9.6, 0.0, 0.0], [-4.8, 8.314, 0.0], [0.0, 0.0, 36.737]], "at_a_height_of_0.0_ang": ["Mg 0.000 0.000 0.000", "N 0.000 1.859 -1.393", "N 0.000 1.859 1.393", "N 1.610 -0.929 -1.393", "N 1.610 -0.929 1.393", "N -1.609 -0.929 -1.393", "N -1.609 -0.929 1.393", "Hf 1.587 0.916 -2.619", "Hf 1.587 0.916 2.619", "Hf 0.000 -1.833 -2.619", "Hf 0.000 -1.833 2.619", "Hf -1.587 0.917 -2.619", "Hf -1.587 0.917 2.619", "Hf -1.619 -2.767 0.000", "Hf 1.619 -2.767 0.000", "Hf -3.205 -0.018 0.000", "Hf -1.586 2.785 0.000", "Hf 1.587 2.786 0.000", "Hf 3.206 -0.019 0.000", "N 0.000 0.000 -3.942", "N 0.000 0.000 3.942", "N 3.197 1.846 -1.383", "N 3.197 1.846 1.383", "N 0.000 -3.691 -1.383", "N 0.000 -3.691 1.383", "N -3.197 1.846 -1.383", "N -3.197 1.846 1.383"], "at_the_reference": ["Mg 0.000 0.000 0.000", "N -1.584 -0.915 -1.283", "N 0.000 1.829 -1.283", "N 1.584 -0.915 -1.283", "N 1.578 0.911 1.296", "N 0.000 -1.822 1.296", "N -1.578 0.911 1.296", "Hf -1.590 -0.918 2.594", "Hf 0.000 1.836 2.594", "Hf 1.590 -0.918 2.594", "Hf 1.594 0.921 -2.592", "Hf 0.000 -1.841 -2.592", "Hf -1.594 0.921 -2.592", "Hf 1.593 2.759 0.019", "Hf -1.593 -2.759 0.019", "Hf 3.186 0.000 0.019", "Hf 1.593 -2.759 0.019", "Hf -3.186 0.000 0.019", "Hf -1.593 2.759 0.019", "N 0.000 0.000 -3.893", "N 3.200 1.848 -1.294", "N 0.000 -3.695 -1.294", "N -3.200 1.848 -1.294", "N 3.201 -1.848 1.306", "N 0.000 3.696 1.306", "N -3.201 -1.848 1.306", "N 0.000 0.000 3.938"]}, "run_times": ["r²SCAN relaxation of the perfect crystal, in the DFT code (2 atoms): 21 s on 8 vCPUs (AMD EPYC).", "a search of a boundary's structures on the learned potential PET-MAD (28 atoms): 53 s on 16 vCPUs (AMD EPYC).", "r²SCAN relaxation of a fault, with single points of it and of the perfect crystal, in the DFT code (28 atoms): 845 s on 16 vCPUs (AMD EPYC).", "a search of a guest's sites and forms on the learned potential PET-MAD (252 atoms): 58 s on 16 vCPUs (Intel Xeon).", "r²SCAN runs of the wide cell without a guest, in the DFT code, 2 runs (252 atoms): 304 to 1,404 s each on 16 vCPUs (AMD EPYC, Intel Xeon).", "r²SCAN relaxation and single point of a guest at one site, in the DFT code, 8 runs (252 atoms): 1,698 to 6,577 s each on 32 vCPUs (AMD EPYC, Intel Xeon).", "PBEsol search for the perfect crystal's volume, in the DFT code (2 atoms): 9 s on 8 vCPUs (AMD EPYC).", "PBEsol single points on r²SCAN's structures, in the DFT code, 3 runs (252 atoms): 58 to 70 s each on one H100.", "RPBE search for the perfect crystal's volume, in the DFT code (2 atoms): 13 s on 8 vCPUs (AMD EPYC).", "RPBE single points on r²SCAN's structures, in the DFT code, 3 runs (252 atoms): 60 to 73 s each on one H100."]}